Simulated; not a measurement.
{"series": "The size of Cu on a site of B in crystals with a gap, at the charge 0", "what_changes": "the host", "about": "These values are gathered from the members' own records, and the series may have further members that aren't given here. A pair of members is compared in the methods that have both. The methods disagree on it if two put it in opposite orders, each by more than any stated margin, and it's otherwise too close to tell if one is within that margin. Signs are counted likewise. A percentage is null where the mean size is within the margin. Agreement between methods doesn't show that they're right.", "quantities": [{"quantity": "the relaxation volume, in Å³", "methods_and_checks": ["Plane-wave PAW DFT, from supercells' stresses, with each method on its own lattice. Against measurements, and as a share of their mean size, HSE06 missed the volumes of 12 dopants in Si, Ge, GaAs and diamond by 20% on average, the pressure shifts of 16 levels in Si, Ge, GaAs and InP by 19%, and the traceless dipoles of 6 defects in Si and diamond by 26%, with every clear sign right. Most of those levels' shifts are largely the band's own. No other host was checked, and so no oxide or nitride."], "members": [{"member": "zinc-blende BAs", "HSE06": 11.5, "DD-r²SCAN": 11.2, "r²SCAN": 11.3}, {"member": "zinc-blende BN", "HSE06": 8.7, "DD-r²SCAN": 8.7, "r²SCAN": 8.8}], "agreement": {"margin": 0.7, "all methods": {"on_each_member's_sign": {"agree": 2, "disagree": 0}, "on_each_pair's_order": {"agree": 1, "disagree": 0}}, "DD-r²SCAN against HSE06": {"on_each_member's_sign": {"agree": 2, "disagree": 0}, "on_each_pair's_order": {"agree": 1, "disagree": 0}, "mean_difference": -0.15, "mean_absolute_difference_as_percent_of_the_mean_size": 1.5, "mean_absolute_difference_in_changes_between_members_as_percent_of_their_mean_size": 10.7}, "r²SCAN against HSE06": {"on_each_member's_sign": {"agree": 2, "disagree": 0}, "on_each_pair's_order": {"agree": 1, "disagree": 0}, "mean_difference": -0.05, "mean_absolute_difference_as_percent_of_the_mean_size": 1.5, "mean_absolute_difference_in_changes_between_members_as_percent_of_their_mean_size": 10.7}}}]}